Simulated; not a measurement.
{"formula": "Rb2SeOF4", "space_group": "Cmcm", "property": "Bader charges", "method": {"name": "r²SCAN, with Bader's analysis of the density", "program": "our DFT code", "known_error": "In our tests on over 100 crystals, our DFT code's and VASP's mean charges of an element differed by 0.01 e in the median, and by about 0.3 e at most, in perchlorates, where our DFT code's match a calculation with all the electrons."}, "notes": ["A Bader charge is not an oxidation state: in a salt it's usually smaller, and in an alloy it also counts how the atoms share the space.", "Our own script averages the atoms' charges, and gives any maximum of the density on a bond between two like atoms of a non-metal or metalloid to those atoms.", "The remaining notes are on the crystal's structure and ground state.", "The gap of a halide in r²SCAN is typically 25 to 35% too narrow, by our tests."], "values": {"mean_charges_e": {"Rb": 0.92, "Se": 2.21, "O": -1.1, "F": -0.73}, "mean_basin_volumes_Å3": {"Rb": 24.9, "Se": 13.7, "O": 16.8, "F": 15.9}}, "structure": {"cell": {"a": 6.222, "b": 13.742, "c": 6.782}, "sites": [["Rb", "4c", 0, 0.0468, 0.25], ["Rb", "4c", 0, 0.7393, 0.25], ["Se", "4c", 0, 0.3823, 0.25], ["O", "4c", 0, 0.2651, 0.25], ["F", "16h", 0.23, 0.388, 0.0462]], "relaxed_in": "r²SCAN", "starting_structure": "a guess, made by putting other elements into another crystal's structure, and relaxing or resizing it with learned potentials"}, "ground_state": {"method": "r²SCAN", "program": "our DFT code", "energy_above_hull_meV_per_atom": 0, "magnetic_order": "none"}, "run_times": {"this_property": ["Our DFT code, r²SCAN single point with Bader charges (16 atoms, 144 k-points): 50 s on 4 vCPUs (Intel Xeon)."]}}